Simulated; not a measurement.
{"formula": "Ti6C4Bi", "space_group": "Cmcm", "property": "Bader charges", "method": {"name": "r²SCAN, with Bader's analysis of the density", "program": "our DFT code", "known_error": "In our tests on over 100 crystals, our DFT code's and VASP's mean charges of an element differed by 0.01 e in the median, and by about 0.3 e at most, in perchlorates, where our DFT code's match a calculation with all the electrons."}, "notes": ["Sites are numbered by element in the order of the structure's list, and are given only where an element's atoms differ by 0.05 e or more.", "A Bader charge is not an oxidation state: in a salt it's usually smaller, and in an alloy it also counts how the atoms share the space.", "Our own script averages the atoms' charges, and gives any maximum of the density on a bond between two like atoms of a non-metal or metalloid to those atoms.", "Electrons between the atoms, as in an electride, count as an atom's unless the density has a maximum there.", "The values leave out spin–orbit coupling."], "values": {"mean_charges_e": {"Ti": 1.52, "C": -1.97, "Bi": -1.24}, "charges_of_unlike_sites_e": {"Ti1": 1.72, "Ti2": 1.04, "Ti3": 1.71, "Ti4": 1.46}, "mean_basin_volumes_Å3": {"Ti": 9.5, "C": 13.8, "Bi": 27.9}}, "structure": {"cell": {"a": 3.194, "b": 10.531, "c": 16.689}, "sites": [["Ti", "4a", 0, 0, 0], ["Ti", "4c", 0, 0.1208, 0.25], ["Ti", "8f", 0, 0.2754, 0.5738], ["Ti", "8f", 0, 0.4697, 0.1411], ["C", "8f", 0, 0.0918, 0.1194], ["C", "8f", 0, 0.3607, 0.0393], ["Bi", "4c", 0, 0.8329, 0.25]], "relaxed_in": "r²SCAN", "starting_structure": "a guess, made by putting other elements into a known structure and scaling its cell"}, "ground_state": {"method": "r²SCAN", "program": "our DFT code", "energy_above_hull_meV_per_atom": 62, "magnetic_order": "none"}, "run_times": {"this_property": ["Our DFT code, r²SCAN single point with Bader charges (22 atoms, 441 k-points): 14 s on 16 vCPUs (AMD EPYC)."]}}